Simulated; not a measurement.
{"subject": "Diffusion of S along the Σ5 (310)[001] symmetric tilt boundary of Mo (bcc)", "series": ["Solutes and the host's own atoms diffusing along the Σ5 (310)[001] symmetric tilt boundary of Mo (bcc), in which the moving element changes", "Diffusion of S along grain boundaries of Mo (bcc), in which the boundary changes", "Diffusion of S along the Σ5 (310)[001] symmetric tilt boundary of metals, in which the host changes"], "method": "Plane-wave PAW r²SCAN in our DFT code, at a cutoff of 450 eV, with no spin–orbit coupling, zero-point energy, tunnelling or entropy. The periodic cell has 130 sites and one defect, 9.3 Å from its images. Its size is fixed, as are the atoms at its second boundary, 13.2 Å away. The perfect crystal's cell has 128 sites, and meshes that are about as dense. A learned potential proposed the defect's forms and the hops between them, some of several atoms at once, within about 4.5 Å of the boundary. An optimiser of ours then relaxed on r²SCAN's forces the forms that might be lowest, and the forms and saddles of the lowest routes, aiming at 0.03 eV/Å, on 5 k-points and with a Gaussian smearing of 0.25 eV. Those runs had no spin. Hops in which atoms pass from site to site in a ring round the cell were left out. Each relaxed hop was traced from end to end, in steps that move no atom by more than about 1 Å, so a short one may have no points but its ends and its top. No frequencies were calculated. Each energy is a single point on 26 k-points, with a search for lower electronic states, extrapolated from a smearing of 0.15 eV. There the program solves a few k-points and interpolates to the rest, and the search's trials take a coarser mesh. The other methods are such single points on r²SCAN's deciding structures, on 26 k-points, scaled to their own volume of Mo: PBEsol (300 eV, lengths × 0.9932) and RPBE (300 eV, lengths × 1.008). Lengths, charges and moments are r²SCAN's. A route is a chain of hops that carries S on without end, at least partly along the named direction, and its migration barrier is its highest point over that defect's lowest form. A guest and its vacancy or extra atom travel together, within about half the cell's width, so routes on which they part are left out. Each activation energy counts from the lowest state in its own cell, so where the boundary binds the mover it can have a higher one than the crystal and still carry more. An activation energy adds the cost of forming that defect from the lowest state of S in the same cell, with the host's atoms taken from or given to the perfect crystal.", "known_errors": "In random cases without a gap, a second search, twice as hard and on another potential, changed the easiest direction's value by 0.03 eV on average (2% of the mean value), and by over 0.1 eV in 4 of 32, and the other direction's by 0.02 eV on average (1% of the mean value), and by over 0.1 eV in 3 of 32. In tests, mostly of metals' grain boundaries, a new search in a cell of about twice the area changed the easiest direction's value by 0.15 eV on average (8% of the mean value), and by over 0.1 eV in 7 of 12, and the other direction's by 0.13 eV on average (6% of the mean value), and by over 0.1 eV in 3 of 11. One ordered boundary or interface at 0 K isn't a real one, which is more disordered and has many routes.", "lab_check": "This sort missed its lab check, of activation energies in metals. Differences between guests in one metal were off by 0.41 eV, or 148% of their measured size. Differences between metals' self-diffusion were off by 0.50 eV, or 54% of their measured size. Most guests' measurements are of the triple product, which includes segregation, and were compared with the route's top over the guest in the perfect crystal. The median of three of our higher-energy boundaries stood for a polycrystal. Each was taken in its easiest direction, though a real polycrystal needs the harder ones too.", "clean_boundary": {"method": "r²SCAN", "crystal": "bcc", "sigma": 5, "disorientation_deg": 36.87, "energy_J_m2": 1.835, "excess_volume_A": 0.24, "work_of_separation_J_m2": 4.91, "roomiest_hole_radius_A": 2.19, "roomiest_hole_radius_in_the_bulk_A": 1.76, "repeat_in_coincidence_cells": 1, "found_by": "A search of 1,734 trials on interatomic potentials, ranked by the learned PET-MAD, varied the grains' slide, the boundary's number of atoms and its repeat, at the crystal's composition. r²SCAN relaxed the lowest candidates, and this is the lowest of those that ended soundly, or the simplest that ties with it."}, "in_the_perfect_crystal": [{"defect": "S on a site", "searched": {"PET-MAD": {"starts": 5, "forms": 1}, "r²SCAN": {"forms": 1}}, "forms": [{"form": "A", "S": {"neighbours_A": {"Mo": [2.55, 2.57, 2.59, 2.61, 2.82, 2.85, 2.87, 2.9, 2.97, 3.16, 3.17]}, "next_atom_beyond_those_A": 3.2, "Voronoi_volume_A3": 15.5, "from_the_nearest_Mo_site_A": 0.23, "Bader_charge_e": -1.05}, "over_the_lowest_form_eV": {"r²SCAN": 0.0}}], "lowest_form_over_the_lowest_state_of_S_here_eV": {"r²SCAN": 0.0, "PBEsol": 0.0, "RPBE": 0.0}}, {"defect": "S in place of Mo, with one Mo vacancy", "not_calculated": "The learned potential put this defect's forms, and any routes that it found, over 1 eV above another's."}, {"defect": "S as an interstitial, or on a site beside an interstitial Mo atom", "searched": {"PET-MAD": {"starts": 35, "forms": 1, "paths": 18}, "r²SCAN": {"forms": 1, "paths": 1}}, "forms": [{"form": "A", "S": {"neighbours_A": {"Mo": [2.14, 2.14, 2.3, 2.3, 2.3, 2.3]}, "next_atom_beyond_those_A": 3.56, "Voronoi_volume_A3": 11.3, "from_the_nearest_Mo_site_A": 1.57, "Bader_charge_e": -1.26}, "over_the_lowest_form_eV": {"r²SCAN": 0.0}}], "lowest_form_over_the_lowest_state_of_S_here_eV": {"r²SCAN": 2.59, "PBEsol": 2.84, "RPBE": 2.5}, "main_hops": [{"hop": 1, "between_forms": ["A", "A"], "atoms_that_move_A": [["S", 1.58]], "S_at_the_top": {"neighbours_A": {"Mo": [2.15, 2.15, 2.18, 2.23]}, "next_atom_beyond_those_A": 2.58, "Voronoi_volume_A3": 12.0, "Bader_charge_e": -1.17}, "top_over_its_two_ends_eV": {"r²SCAN": [0.31, 0.31]}, "top_over_the_lowest_form_eV": {"r²SCAN": 0.31}}], "lowest_route_in_any_direction": {"hops_in_a_repeat": 2, "repeat_A": 3.15, "highest_hop": 1, "migration_barrier_eV": {"r²SCAN": 0.31, "PBEsol": 0.27, "RPBE": 0.25}}}], "at_the_boundary": [{"defect": "S on a site", "searched": {"PET-MAD": {"starts": 21, "forms": 5}, "r²SCAN": {"forms": 2}}, "forms": [{"form": "A", "S": {"height_A": 1.39, "neighbours_A": {"Mo": [2.47, 2.49, 2.51, 2.53, 2.61, 2.66, 2.91]}, "next_atom_beyond_those_A": 3.12, "Voronoi_volume_A3": 15.3, "from_the_nearest_Mo_site_A": 0.22, "Bader_charge_e": -1.12}, "over_the_lowest_form_eV": {"r²SCAN": 0.0}}, {"form": "B", "S": {"height_A": 0.27, "neighbours_A": {"Mo": [2.49, 2.53, 2.54, 2.57, 2.59, 2.69, 2.79]}, "next_atom_beyond_those_A": 3.09, "Voronoi_volume_A3": 16.2, "from_the_nearest_Mo_site_A": 0.61, "Bader_charge_e": -1.09}, "over_the_lowest_form_eV": {"r²SCAN": 0.11}}], "lowest_form_over_the_lowest_state_of_S_here_eV": {"r²SCAN": 0.56, "PBEsol": 0.58, "RPBE": 0.55}}, {"defect": "S in place of Mo, with one Mo vacancy", "not_calculated": "The learned potential put this defect's forms, and any routes that it found, over 1 eV above another's."}, {"defect": "S as an interstitial, or on a site beside an interstitial Mo atom", "searched": {"PET-MAD": {"starts": 148, "forms": 34, "paths": 50}, "r²SCAN": {"forms": 3, "paths": 2, "further_tops_looked_at": 3}}, "forms": [{"form": "A", "S": {"height_A": 0.0, "neighbours_A": {"Mo": [2.33, 2.34, 2.41, 2.41, 2.41, 2.41, 2.58, 2.58]}, "next_atom_beyond_those_A": 3.33, "Voronoi_volume_A3": 12.0, "from_the_nearest_Mo_site_A": 2.07, "Bader_charge_e": -1.32}, "over_the_lowest_form_eV": {"r²SCAN": 0.0}}, {"form": "B", "S": {"height_A": 0.01, "neighbours_A": {"Mo": [2.28, 2.28, 2.39, 2.39, 2.45, 2.46]}, "next_atom_beyond_those_A": 3.44, "Voronoi_volume_A3": 13.9, "from_the_nearest_Mo_site_A": 1.56, "Bader_charge_e": -1.14}, "over_the_lowest_form_eV": {"r²SCAN": 0.94}}], "lowest_form_over_the_lowest_state_of_S_here_eV": {"r²SCAN": 0.0, "PBEsol": 0.0, "RPBE": 0.0}, "main_hops": [{"hop": 1, "between_forms": ["B", "A"], "atoms_that_move_A": [["S", 3.55]], "S_at_the_top": {"height_A": 0.83, "neighbours_A": {"Mo": [2.25, 2.29, 2.35, 2.42, 2.44, 2.56]}, "next_atom_beyond_those_A": 3.15, "Voronoi_volume_A3": 13.9, "Bader_charge_e": -1.15}, "top_over_its_two_ends_eV": {"r²SCAN": [0.41, 1.34]}, "top_over_the_lowest_form_eV": {"r²SCAN": 1.34}}], "lowest_route_along_[001]": {"hops_in_a_repeat": 2, "repeat_A": {"[001]": 1.58, "[1-30]": 4.98}, "highest_hop": 1, "migration_barrier_eV": {"r²SCAN": 1.34, "PBEsol": 1.23, "RPBE": 1.17}}, "lowest_route_along_[1-30]": {"hops_in_a_repeat": 2, "repeat_A": {"[001]": 1.58, "[1-30]": 4.98}, "highest_hop": 1, "migration_barrier_eV": {"r²SCAN": 1.34, "PBEsol": 1.23, "RPBE": 1.17}}}], "result": {"in the perfect crystal": {"carried_in_r²SCAN_by": "S as an interstitial, or on a site beside an interstitial Mo atom", "activation_energy_eV": {"r²SCAN": 2.89, "PBEsol": 3.12, "RPBE": 2.75}}, "along [001]": {"carried_in_r²SCAN_by": "S as an interstitial, or on a site beside an interstitial Mo atom", "activation_energy_eV": {"r²SCAN": 1.34, "PBEsol": 1.23, "RPBE": 1.17}}, "along [1-30]": {"carried_in_r²SCAN_by": "S as an interstitial, or on a site beside an interstitial Mo atom", "activation_energy_eV": {"r²SCAN": 1.34, "PBEsol": 1.23, "RPBE": 1.17}}, "segregation_energy_eV_negative_if_bound": {"r²SCAN": -2.25, "PBEsol": -2.04, "RPBE": -2.01}, "easiest_top_over_the_lowest_state_in_the_perfect_crystal_eV": {"r²SCAN": -0.9, "PBEsol": -0.81, "RPBE": -0.84}, "easiest_direction_less_the_perfect_crystal_eV": {"r²SCAN": -1.55, "PBEsol": -1.88, "RPBE": -1.58}, "agreement": "The methods agree on the sign. In r²SCAN, PBEsol and RPBE the activation energy is lower along the boundary. They span 0.33 eV, or 18% of the largest.", "with_the_segregation_energy_counted": {"about": "That difference plus the segregation energy is the change in the activation energy of the flux of S, while it's dilute and in equilibrium with the perfect crystal. A strongly bound one soon fills its sites, and then gains less.", "easiest_direction_less_the_perfect_crystal_eV": {"r²SCAN": -3.8, "PBEsol": -3.93, "RPBE": -3.58}, "agreement": "The methods agree on the sign. In r²SCAN, PBEsol and RPBE that flux has a lower activation energy along the boundary. They span 0.35 eV, or 9% of the largest."}, "second_code": "On the same structures and the relaxations' k-points, r²SCAN gives the easiest route a migration barrier of 1.34 eV in our DFT code and 1.34 eV in VASP, 0% apart.", "log10_rates": {"about": "The common logarithm of (kT/h) exp(−E/kT), per second, with that activation energy as E. The prefactor is assumed, and entropies and correlation are left out, so it may be off by a few powers of ten.", "at_100_C": {"easiest direction": {"r²SCAN": -5.2, "PBEsol": -3.7, "RPBE": -2.9, "spread": 2.3}, "perfect crystal": {"r²SCAN": -26.1, "PBEsol": -29.2, "RPBE": -24.3, "spread": 4.9}}, "at_400_C": {"easiest direction": {"r²SCAN": 3.1, "PBEsol": 3.9, "RPBE": 4.4, "spread": 1.3}, "perfect crystal": {"r²SCAN": -8.5, "PBEsol": -10.2, "RPBE": -7.4, "spread": 2.8}}}}, "structures": {"of": "S as an interstitial, or on a site beside an interstitial Mo atom, at the boundary, relaxed in r²SCAN", "cell_A": [[7.8769, 4.9818, 0.0], [-7.8769, 4.9818, 0.0], [0.0, 0.0, 26.3914]], "boundary_at_z_A": 13.2, "symbols": "Mo Mo Mo Mo Mo Mo Mo Mo Mo Mo Mo Mo Mo Mo Mo Mo Mo Mo Mo Mo Mo Mo Mo Mo Mo Mo Mo Mo Mo Mo Mo Mo Mo Mo Mo Mo Mo Mo Mo Mo Mo Mo Mo Mo Mo Mo Mo Mo Mo Mo Mo Mo Mo Mo Mo Mo Mo Mo Mo Mo Mo Mo Mo Mo Mo Mo Mo Mo Mo Mo Mo Mo Mo Mo Mo Mo Mo Mo Mo Mo Mo Mo Mo Mo Mo Mo Mo Mo Mo Mo Mo Mo Mo Mo Mo Mo Mo Mo Mo Mo Mo Mo Mo Mo Mo Mo Mo Mo Mo Mo Mo Mo Mo Mo Mo Mo Mo Mo Mo Mo Mo Mo Mo Mo Mo Mo Mo Mo Mo Mo S", "lowest_form_A": [[-3.15, 9.43, 0.0], [-3.57, 6.48, 1.19], [-2.73, 6.48, 25.2], [0.0, 9.43, 0.0], [-0.42, 6.48, 1.19], [0.42, 6.48, 25.2], [1.58, 4.44, 0.0], [1.15, 1.5, 1.19], [2.0, 1.5, 25.2], [3.15, 9.43, 0.0], [2.73, 6.48, 1.19], [3.57, 6.48, 25.2], [6.3, 9.43, 0.0], [5.88, 6.48, 1.19], [6.72, 6.48, 25.2], [-1.88, 8.48, 2.1], [-1.9, 5.47, 3.1], [-3.46, 7.48, 4.1], [-1.88, 9.46, 5.08], [-1.87, 6.47, 6.06], [-3.44, 8.47, 7.07], [-3.43, 5.48, 8.05], [-1.84, 7.47, 9.02], [-0.25, 9.5, 10.01], [-3.4, 6.42, 10.94], [-1.8, 8.56, 11.85], [-1.48, 5.48, 13.21], [-1.27, 8.49, 14.42], [-2.9, 6.42, 15.46], [-2.87, 9.49, 16.37], [-1.3, 7.47, 17.35], [-2.87, 5.48, 18.34], [-2.86, 8.47, 19.32], [-1.28, 6.48, 20.32], [-1.27, 9.46, 21.31], [-2.84, 7.48, 22.3], [-4.4, 5.47, 23.3], [-1.27, 8.48, 24.29], [1.27, 8.48, 2.1], [1.25, 5.47, 3.1], [-0.31, 7.48, 4.1], [1.28, 9.46, 5.08], [1.28, 6.47, 6.07], [-0.28, 8.48, 7.06], [-0.28, 5.48, 8.06], [1.31, 7.46, 9.04], [2.87, 9.46, 10.05], [-0.24, 6.44, 11.02], [1.22, 8.45, 11.98], [1.58, 5.52, 13.2], [1.91, 8.43, 14.42], [0.25, 6.47, 15.32], [0.27, 9.47, 16.32], [1.85, 7.47, 17.35], [0.28, 5.49, 18.33], [0.29, 8.48, 19.32], [1.87, 6.48, 20.32], [1.88, 9.46, 21.31], [0.31, 7.48, 22.3], [-1.25, 5.47, 23.3], [1.88, 8.48, 24.29], [2.84, 3.5, 2.1], [2.83, 0.49, 3.1], [1.27, 2.5, 4.1], [2.85, 4.48, 5.08], [2.86, 1.49, 6.07], [1.28, 3.49, 7.07], [1.3, 0.5, 8.06], [2.88, 2.48, 9.04], [4.45, 4.51, 10.02], [1.33, 1.49, 11.07], [2.85, 3.51, 11.97], [3.06, 0.5, 13.18], [3.38, 3.58, 14.54], [1.82, 1.46, 15.37], [1.83, 4.52, 16.38], [3.42, 2.49, 17.37], [1.86, 0.5, 18.34], [1.86, 3.49, 19.33], [3.44, 1.49, 20.33], [3.45, 4.48, 21.31], [1.88, 2.5, 22.3], [0.32, 0.49, 23.29], [3.46, 3.5, 24.29], [4.42, 8.48, 2.1], [4.4, 5.47, 3.1], [2.85, 7.48, 4.1], [4.43, 9.46, 5.08], [4.43, 6.48, 6.07], [2.86, 8.47, 7.07], [2.87, 5.48, 8.07], [4.45, 7.47, 9.05], [6.03, 9.46, 10.06], [2.88, 6.46, 11.07], [4.36, 8.45, 11.98], [4.73, 5.56, 13.2], [5.09, 8.44, 14.42], [3.42, 6.48, 15.34], [3.42, 9.47, 16.33], [5.0, 7.47, 17.34], [3.43, 5.49, 18.33], [3.44, 8.48, 19.31], [5.02, 6.48, 20.32], [5.03, 9.46, 21.32], [3.46, 7.48, 22.29], [1.9, 5.47, 23.3], [5.03, 8.48, 24.29], [7.57, 8.48, 2.1], [7.56, 5.47, 3.1], [6.0, 7.48, 4.1], [7.58, 9.46, 5.08], [7.58, 6.48, 6.07], [6.01, 8.47, 7.08], [6.02, 5.49, 8.06], [7.61, 7.47, 9.04], [9.18, 9.46, 10.07], [6.03, 6.48, 11.05], [7.54, 8.43, 11.98], [7.88, 5.52, 13.19], [8.24, 8.45, 14.42], [6.57, 6.47, 15.32], [6.59, 9.46, 16.34], [8.15, 7.46, 17.35], [6.59, 5.48, 18.33], [6.59, 8.47, 19.32], [8.17, 6.48, 20.32], [8.18, 9.46, 21.31], [6.61, 7.48, 22.29], [5.05, 5.47, 23.29], [8.18, 8.48, 24.29], [4.73, 2.24, 13.2]], "top_of_the_easiest_route_A": [[-3.15, 9.43, 0.0], [-3.57, 6.48, 1.19], [-2.73, 6.48, 25.2], [0.0, 9.43, 0.0], [-0.42, 6.48, 1.19], [0.42, 6.48, 25.2], [1.58, 4.44, 0.0], [1.15, 1.5, 1.19], [2.0, 1.5, 25.2], [3.15, 9.43, 0.0], [2.73, 6.48, 1.19], [3.57, 6.48, 25.2], [6.3, 9.43, 0.0], [5.88, 6.48, 1.19], [6.72, 6.48, 25.2], [-1.89, 8.46, 2.1], [-1.91, 5.44, 3.1], [-3.47, 7.44, 4.11], [-1.89, 9.41, 5.07], [-1.89, 6.41, 6.08], [-3.47, 8.4, 7.08], [-3.45, 5.41, 8.08], [-1.86, 7.39, 9.06], [-0.25, 9.37, 9.9], [-3.38, 6.43, 11.07], [-1.39, 8.48, 11.91], [-1.57, 5.62, 13.22], [-1.25, 8.54, 14.45], [-2.88, 6.58, 15.35], [-2.84, 9.58, 16.37], [-1.28, 7.56, 17.36], [-2.85, 5.56, 18.33], [-2.84, 8.54, 19.32], [-1.27, 6.53, 20.33], [-1.26, 9.51, 21.31], [-2.84, 7.52, 22.3], [-4.4, 5.5, 23.29], [-1.27, 8.49, 24.29], [1.26, 8.46, 2.1], [1.25, 5.44, 3.1], [-0.32, 7.44, 4.09], [1.26, 9.41, 5.07], [1.26, 6.41, 6.07], [-0.31, 8.39, 7.04], [-0.3, 5.4, 8.08], [1.3, 7.35, 9.05], [2.88, 9.37, 10.03], [-0.22, 6.31, 11.05], [1.33, 8.41, 11.98], [1.58, 5.71, 13.27], [1.95, 8.57, 14.43], [0.27, 6.58, 15.35], [0.3, 9.57, 16.34], [1.87, 7.56, 17.35], [0.3, 5.57, 18.34], [0.31, 8.54, 19.32], [1.88, 6.53, 20.33], [1.88, 9.51, 21.31], [0.31, 7.52, 22.29], [-1.25, 5.5, 23.29], [1.88, 8.5, 24.29], [2.84, 3.48, 2.1], [2.82, 0.46, 3.1], [1.26, 2.46, 4.1], [2.84, 4.43, 5.08], [2.84, 1.44, 6.08], [1.26, 3.42, 7.08], [1.29, 0.42, 8.02], [2.83, 2.41, 9.09], [4.41, 4.38, 10.06], [1.23, 1.28, 10.94], [2.07, 3.03, 12.38], [3.23, 0.58, 13.26], [3.45, 3.64, 14.56], [1.84, 1.6, 15.32], [1.86, 4.61, 16.37], [3.44, 2.57, 17.37], [1.88, 0.58, 18.32], [1.88, 3.56, 19.32], [3.45, 1.55, 20.33], [3.46, 4.53, 21.32], [1.89, 2.54, 22.3], [0.32, 0.52, 23.29], [3.46, 3.51, 24.29], [4.41, 8.46, 2.1], [4.39, 5.44, 3.1], [2.84, 7.44, 4.1], [4.41, 9.42, 5.08], [4.41, 6.41, 6.07], [2.85, 8.4, 7.07], [2.84, 5.39, 8.07], [4.42, 7.38, 9.06], [5.97, 9.4, 10.07], [2.87, 6.32, 11.06], [4.29, 8.37, 12.03], [4.95, 5.8, 13.3], [5.08, 8.58, 14.45], [3.45, 6.59, 15.35], [3.44, 9.58, 16.36], [5.03, 7.56, 17.35], [3.46, 5.56, 18.34], [3.46, 8.54, 19.32], [5.03, 6.53, 20.33], [5.04, 9.51, 21.31], [3.46, 7.52, 22.3], [1.9, 5.5, 23.29], [5.03, 8.49, 24.29], [7.56, 8.46, 2.1], [7.54, 5.44, 3.09], [5.98, 7.44, 4.1], [7.56, 9.42, 5.08], [7.56, 6.42, 6.06], [5.99, 8.41, 7.08], [5.98, 5.41, 8.02], [7.55, 7.4, 9.03], [9.11, 9.34, 10.09], [6.03, 6.34, 10.95], [7.22, 8.32, 12.12], [8.01, 5.66, 13.25], [8.19, 8.62, 14.46], [6.6, 6.58, 15.33], [6.59, 9.58, 16.37], [8.18, 7.56, 17.35], [6.61, 5.57, 18.33], [6.61, 8.54, 19.33], [8.18, 6.53, 20.33], [8.19, 9.51, 21.32], [6.62, 7.52, 22.3], [5.05, 5.5, 23.29], [8.18, 8.49, 24.29], [4.28, 3.64, 12.36]]}, "run_times": ["search for forms and paths on the learned potential PET-MAD, 13 runs (127 to 131 atoms): 2 to 713 s each on 8 vCPUs (AMD EPYC, Intel Xeon).", "search for forms and paths on the learned potential PET-MAD, 2 runs (129 to 131 atoms): 749 to 3,237 s each on 16 vCPUs (AMD EPYC, Intel Xeon).", "force constants on the learned potential PET-MAD, from which DFT's optimiser starts, 5 runs (130 to 131 atoms): 30 to 68 s each on 8 vCPUs (Intel Xeon).", "r²SCAN relaxations of forms, paths and saddles in our DFT code, 6 runs (130 to 131 atoms): 13 to 61 s each on one H100.", "r²SCAN single point, with a search for lower electronic states, in our DFT code, 8 runs (128 to 131 atoms): 33 to 48 s each on one H100.", "PBEsol stresses of the perfect crystal, for its lattice, in our DFT code (1 atoms): 5 s on 16 vCPUs (AMD EPYC).", "PBEsol single point, with a search for lower electronic states, in our DFT code, 6 runs (128 to 131 atoms): 20 to 25 s each on one H100.", "RPBE stresses of the perfect crystal, for its lattice, in our DFT code (1 atoms): 4 s on 16 vCPUs (AMD EPYC).", "RPBE single point, with a search for lower electronic states, in our DFT code, 6 runs (128 to 131 atoms): 16 to 24 s each on one H100.", "r²SCAN single point, with a search for lower electronic states, in our DFT code, 2 runs (128 to 130 atoms): 265 to 606 s each on 16 vCPUs (AMD EPYC).", "PBEsol single point, with a search for lower electronic states, in our DFT code, 2 runs (128 to 130 atoms): 143 to 260 s each on 16 vCPUs (AMD EPYC).", "RPBE single point, with a search for lower electronic states, in our DFT code, 2 runs (128 to 130 atoms): 108 to 254 s each on 16 vCPUs (AMD EPYC).", "r²SCAN relaxations of forms, paths and saddles in our DFT code, 3 runs (128 to 129 atoms): 614 to 1,434 s each on 8 vCPUs (AMD EPYC, AMD EPYC 9755)."]}